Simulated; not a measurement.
{"stack": "HfO₂ on In-terminated InAs(001)", "model": "The clean cell has 227 atoms and is 12.2 × 12.2 Å in the plane. It repeats 16 Å of InAs and 12 Å of amorphous HfO₂, with no vacuum. The cell is a periodic stack of 16 Å of InAs(001), at its own r²SCAN lattice in the plane, and 12 Å of amorphous HfO₂, of about 9.9 g/cm³. The channel's two faces have 35 In–O and 2 In–H bonds. The film has just enough oxygen to close every shell. The learned potentials NEP89 and PET-MAD melted the film and cooled it over about 160 ps, with restraints that kept the faces' chosen bonds, the layers and a small dipole, and kept it from crystallising. It was chosen from several such quenches for a clean gap and a weak field in the channel, in r²SCAN. r²SCAN made and undid 24 defects in it, to let it settle, and relaxed its atoms and its period. A real interface has many local structures, and this is only one model.", "method": "Plane-wave PAW DFT, with waves that fade out about a cutoff of 510 eV and end at 561, the one k-point (¼, ¼, ¼) and 0.01 eV of Gaussian smearing. The meta-GGA r²SCAN and the screened hybrid HSE06 each relaxed all the atoms, at a fixed lattice. A layer's band edges are calculated apart, in the same functional on a k-mesh, and lined up by the potential at its inner atoms. They are the bulk material's, and lack a thin layer's confinement, though a monolayer's are those of the lone sheet. A crystal's have r²SCAN's shift from spin–orbit coupling, which nothing else has, and a glass's lie in the tails of its bands. The edges of InAs are its own crystal's, unstrained, over the whole zone and with r²SCAN's shift from spin–orbit coupling. The edges of amorphous HfO₂ are the mean highest filled and lowest empty levels of 6 bulk cells of about 110 atoms. They lie in its bands' tails, lack spin–orbit coupling, and in HSE06 scatter by 0.10 and 0.05 eV. Learned potentials quenched those cells, which were picked from more for a low energy and a wide gap, and DFT relaxed them.", "known_errors": "Against 36 measured valence offsets at insulators, HSE06 was 0.73 eV off on average (36% of their size), mostly too low. That missed our marks, but beat predicting no change between like cases. Against 21 measured barriers for electrons, counted from either edge of the channel, HSE06 was 0.62 eV off on average (19% of their size). That missed our marks, but beat predicting no change between like cases. Laboratories differ by over 1 eV on several of these pairs, and many samples have an interlayer that these stacks lack. So small an interface with a glass has a dipole of its own: over the unstrained models of SiO₂ on Si(001), HSE06's barrier for holes runs from 3.4 to 4.1 eV, a range of 18%.", "band_offsets": [{"at": "interface 1, the upper cation-terminated (001) face of InAs under HfO₂", "from": "InAs", "into": "amorphous HfO₂", "barrier for holes, eV": {"HSE06": 2.46, "HISS": 2.95, "TASK": 2.01, "r²SCAN": 1.93}, "barrier for electrons, eV": {"HSE06": 2.85, "HISS": 2.86, "TASK": 2.73, "r²SCAN": 2.53}}, {"at": "interface 2, the lower cation-terminated (001) face of InAs under HfO₂", "from": "InAs", "into": "amorphous HfO₂", "barrier for holes, eV": {"HSE06": 2.16, "HISS": 2.64, "TASK": 1.73, "r²SCAN": 1.65}, "barrier for electrons, eV": {"HSE06": 3.15, "HISS": 3.16, "TASK": 3.01, "r²SCAN": 2.81}}], "layers": [{"material": "InAs", "heights_angstrom": [-0.3, 16.1], "bulk_gap_eV": {"HSE06": 0.25, "HISS": 0.55, "TASK": 0.57, "r²SCAN": "closed"}, "HSE06's slope of an electron's energy along z, eV/nm, by a fit that is drawn towards zero where the sites scatter": -0.12}, {"material": "amorphous HfO₂", "heights_angstrom": [16.1, 28.0], "bulk_gap_eV": {"HSE06": 5.55, "HISS": 6.36, "TASK": 5.32, "r²SCAN": 4.44}, "HSE06's slope of an electron's energy along z, eV/nm, by a fit that is drawn towards zero where the sites scatter": 0.42}], "this_cell's_own_gap_at_its_k_point_eV": {"HSE06": 1.67, "HISS": 1.93, "TASK": 1.81, "r²SCAN": 1.32}, "structure_in_HSE06": {"lattice_angstrom": [[12.217, 0.0, 0.0], [0.0, 12.217, 0.0], [-0.566, 0.482, 28.239]], "symbols": ["In", "In", "In", "In", "In", "In", "In", "In", "As", "As", "As", "As", "As", "As", "As", "As", "In", "In", "In", "In", "In", "In", "In", "In", "As", "As", "As", "As", "As", "As", "As", "As", "In", "In", "In", "In", "In", "In", "In", "In", "As", "As", "As", "As", "As", "As", "As", "As", "In", "In", "In", "In", "In", "In", "In", "In", "As", "As", "As", "As", "As", "As", "As", "As", "In", "In", "In", "In", "In", "In", "In", "In", "As", "As", "As", "As", "As", "As", "As", "As", "In", "In", "In", "In", "In", "In", "In", "In", "O", "O", "O", "O", "O", "O", "O", "O", "O", "O", "O", "H", "O", "O", "O", "O", "O", "O", "O", "H", "O", "O", "O", "O", "O", "Hf", "Hf", "O", "Hf", "Hf", "O", "Hf", "O", "O", "O", "O", "O", "O", "Hf", "Hf", "O", "Hf", "Hf", "O", "O", "O", "O", "O", "Hf", "O", "Hf", "Hf", "Hf", "Hf", "O", "O", "O", "Hf", "O", "Hf", "Hf", "Hf", "O", "O", "O", "Hf", "O", "O", "O", "Hf", "O", "O", "O", "O", "Hf", "O", "O", "O", "Hf", "Hf", "O", "Hf", "O", "Hf", "O", "O", "Hf", "O", "Hf", "O", "Hf", "O", "Hf", "O", "Hf", "O", "Hf", "O", "O", "Hf", "O", "O", "O", "O", "O", "O", "Hf", "O", "O", "O", "O", "Hf", "Hf", "O", "O", "O", "Hf", "O", "O", "O", "Hf", "O", "O", "O", "O", "O", "Hf", "Hf", "O", "O", "O", "O", "Hf", "Hf", "O", "O", "O", "O", "Hf"], "positions_angstrom": [[-0.16, 2.76, 0.25], [2.87, 0.11, 0.75], [0.17, 9.56, -0.05], [2.74, 6.54, 0.78], [5.91, 3.29, 0.23], [9.3, -0.33, 0.46], [5.74, 9.63, -0.02], [8.61, 6.89, 0.41], [1.21, 4.63, 1.74], [4.56, 1.69, 1.94], [1.31, 10.7, 2.05], [4.53, 8.03, 1.88], [7.38, 4.91, 1.73], [10.38, 1.61, 1.85], [7.36, 10.79, 1.8], [10.66, 7.97, 1.63], [-0.22, 0.14, 3.39], [2.9, 3.24, 3.27], [-0.32, 6.23, 3.22], [2.9, 9.28, 3.52], [5.97, 0.12, 3.44], [8.87, 3.29, 3.28], [5.9, 6.34, 3.38], [9.02, 9.29, 3.27], [1.36, 1.71, 4.83], [4.35, 4.79, 4.86], [1.27, 7.68, 4.84], [4.43, 10.85, 4.98], [7.46, 1.72, 4.9], [10.45, 4.73, 4.84], [7.49, 7.82, 4.87], [10.45, 10.84, 4.88], [-0.18, 3.22, 6.35], [2.84, 0.19, 6.4], [-0.2, 9.28, 6.35], [2.81, 6.25, 6.42], [5.88, 3.24, 6.37], [8.96, 0.16, 6.42], [5.97, 9.31, 6.44], [8.95, 6.26, 6.39], [1.27, 4.75, 7.96], [4.34, 1.73, 7.92], [1.35, 10.8, 7.88], [4.38, 7.78, 7.91], [7.4, 4.77, 7.91], [10.53, 1.68, 7.9], [7.48, 10.84, 7.98], [10.49, 7.78, 7.91], [-0.19, 0.09, 9.39], [2.82, 3.24, 9.47], [-0.22, 6.31, 9.5], [2.88, 9.3, 9.45], [5.86, 0.16, 9.4], [8.99, 3.25, 9.35], [5.88, 6.28, 9.47], [9.0, 9.26, 9.49], [1.27, 1.66, 10.91], [4.3, 4.82, 11.01], [1.33, 7.84, 11.04], [4.42, 10.81, 10.97], [7.45, 1.72, 10.81], [10.41, 4.79, 10.97], [7.41, 7.77, 11.03], [10.64, 10.7, 10.98], [-0.29, 3.19, 12.38], [2.82, 0.13, 12.38], [-0.02, 9.35, 12.76], [2.79, 6.34, 12.64], [5.98, 3.3, 12.32], [8.95, 0.05, 12.18], [5.95, 9.34, 12.59], [8.92, 6.27, 12.61], [1.24, 4.6, 14.01], [4.49, 1.67, 13.67], [1.51, 11.05, 14.23], [4.3, 7.95, 14.18], [7.34, 4.68, 14.13], [10.23, 1.68, 13.73], [7.71, 10.81, 13.92], [10.57, 7.66, 14.17], [-0.4, 0.42, 15.31], [3.08, 3.17, 15.23], [-0.69, 5.55, 15.51], [3.23, 9.72, 15.95], [5.99, 0.14, 15.12], [8.53, 2.73, 15.49], [5.59, 6.09, 15.49], [9.4, 9.48, 15.67], [1.57, 9.27, 17.31], [3.92, 4.9, 16.06], [-1.15, -1.42, 16.03], [6.68, 1.7, 16.44], [-0.16, 1.97, 16.79], [4.7, 3.37, 18.31], [-1.3, 8.35, 17.59], [4.13, 9.06, 17.81], [5.14, -1.39, 16.22], [9.41, 1.72, 17.19], [5.63, 6.33, 17.63], [8.23, 9.31, 16.92], [-2.13, 11.18, 27.68], [6.92, 8.9, 27.67], [0.34, 1.23, 28.28], [3.4, 4.07, 27.97], [0.26, 3.13, 26.58], [3.5, -0.71, 27.87], [0.99, 8.46, 27.76], [2.88, 6.72, 27.43], [6.9, 3.64, 26.97], [8.22, 0.5, 26.66], [5.03, 10.44, 26.07], [8.09, 6.76, 26.62], [17.27, 26.34, 20.42], [10.56, 11.52, 22.08], [8.25, 4.88, 25.88], [2.64, 12.18, 21.82], [7.08, 6.81, 18.99], [8.87, 7.97, 22.01], [-1.36, 7.46, 22.65], [4.51, 6.16, 24.42], [14.94, 5.89, 23.3], [6.91, 21.11, 18.98], [0.79, 11.95, 18.3], [15.4, 19.88, 25.26], [-4.66, -10.18, 19.26], [-1.14, 3.52, 24.13], [3.48, 3.23, 20.22], [16.09, 5.3, 18.07], [-7.86, 5.14, 20.04], [5.68, 10.37, 18.18], [2.32, 1.46, 23.22], [-2.39, 17.97, 24.68], [12.68, 21.83, 19.67], [9.69, 9.14, 26.04], [9.02, 0.04, 23.41], [8.44, 6.54, 17.66], [4.26, 9.26, 24.56], [4.08, 1.06, 24.09], [0.71, 10.6, 24.38], [10.56, 5.1, 22.81], [3.46, 6.52, 21.41], [0.77, 5.17, 19.44], [4.91, 0.08, 18.49], [-6.88, 10.47, 20.24], [0.23, 11.12, 26.33], [-0.64, 4.82, 25.71], [8.38, 3.03, 24.9], [5.61, 8.92, 21.5], [11.53, 14.6, 21.1], [2.58, -3.53, 19.08], [1.01, 12.65, 24.35], [4.22, -4.15, 22.78], [5.58, 10.11, 23.23], [-0.27, 10.11, 17.73], [14.05, 7.86, 21.1], [13.43, 2.53, 21.84], [5.0, 5.62, 22.51], [6.9, 17.53, 22.33], [-2.47, 4.59, 19.14], [9.01, 11.85, 20.73], [14.36, 4.91, 20.98], [-0.48, 12.53, 20.59], [-1.98, 6.73, 18.5], [12.59, 8.6, 24.71], [1.37, 5.35, 26.18], [6.7, 1.07, 24.09], [12.15, 8.42, 21.26], [1.41, 4.47, 22.88], [7.75, 10.54, 24.97], [5.84, 14.04, 18.27], [-12.14, 5.63, 23.83], [10.71, 15.45, 17.82], [14.64, 1.46, 26.48], [-1.38, 10.63, 24.05], [4.23, -0.08, 20.46], [0.39, 10.45, 22.17], [10.59, 7.84, 24.8], [6.87, 7.32, 21.47], [7.0, 1.83, 25.96], [11.93, 4.54, 21.39], [9.08, 12.72, 18.8], [-2.1, -1.32, 18.61], [1.45, 1.69, 18.03], [5.28, 25.68, 26.68], [13.56, 7.38, 26.11], [-0.43, 5.38, 17.68], [19.88, 9.78, 21.69], [3.9, 12.26, 26.0], [-3.62, 20.29, 23.97], [-6.46, 7.83, 25.06], [-2.0, -2.68, 21.24], [22.25, 14.34, 19.64], [-2.19, -7.87, 26.96], [2.9, -1.62, 19.76], [5.51, 1.97, 22.59], [-17.19, -7.13, 20.08], [-5.25, 3.3, 22.02], [-4.68, -0.82, 18.52], [2.7, 1.73, 16.59], [7.47, -3.63, 25.73], [-2.39, 1.95, 23.99], [19.08, 17.57, 24.34], [-8.49, -9.31, 22.26], [14.51, 6.55, 18.69], [1.22, 11.5, 20.4], [11.75, 6.86, 19.98], [-2.5, 15.47, 21.98], [-1.58, 13.17, 25.53], [-3.75, 3.51, 20.32], [14.95, 10.59, 24.71], [11.53, 6.83, 26.24], [0.11, 15.31, 19.2], [1.88, -9.05, 24.32], [5.79, 12.36, 21.91], [8.64, 9.97, 19.72], [0.34, 1.02, 26.3], [2.28, 16.15, 18.55], [4.13, 4.56, 25.4], [4.33, 7.93, 20.19], [8.88, 5.87, 22.05], [-2.61, -1.01, 25.66], [2.54, 3.68, 26.28], [10.09, 16.35, 16.11], [21.24, 20.0, 19.86], [-1.06, 1.18, 22.7], [-9.61, 13.53, 19.67], [19.36, -0.8, 23.17]]}, "run_times": ["r²SCAN relaxation (227 atoms): 196 s on 16 vCPUs (AMD EPYC).", "r²SCAN single point with a search for lower states in the DFT code (227 atoms): 218 s on 32 vCPUs (AMD EPYC).", "HSE06 relaxation (227 atoms): 31 s on one H200.", "HSE06 single point with a search for lower states in the DFT code (227 atoms): 84 s on one H200.", "HISS single point with a search for lower states in the DFT code (227 atoms): 124 s on one H200.", "TASK single point with a search for lower states in the DFT code (227 atoms): 225 s on 32 vCPUs (AMD EPYC)."]}